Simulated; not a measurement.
{"formula": "Ra3In2MoO9", "space_group": "P-3m1", "property": "effective masses", "method": {"name": "r²SCAN without spin–orbit coupling or phonons, as the bare bands' conductivity masses, averaged over each edge's carriers at 300 K", "program": "The DFT code and BoltzTraP2 26.3.1", "known_error": "In our tests against HSE06 with spin–orbit coupling, r²SCAN's mean masses were 8% off for the electrons of 12 semiconductors and 13% off for the holes of nine, which were mostly too light."}, "notes": ["A carrier's mass is the harmonic mean over directions.", "The distance to the next band is the least at one k-point, among the states within 0.1 eV of the edge.", "Spin–orbit coupling on its heavy atoms can change the masses markedly.", "Values are capped at 50 mₑ. A heavier mass is only rough, and the interpolation's noise can make it far too light.", "The remaining notes are on the crystal's structure and ground state.", "Nearly all the compounds of Ra from which the hull is built are copies of like elements' compounds, so a missing competing phase is likelier than usual.", "The gap in r²SCAN is typically 20 to 30% too narrow, by our tests."], "structure": {"cell": {"a": 5.958, "c": 7.288}, "sites": [["Ra", "1a", 0, 0, 0], ["Ra", "2d", "1/3", "2/3", 0.3203], ["In", "2d", "1/3", "2/3", 0.8352], ["Mo", "1b", 0, 0, 0.5], ["O", "3e", 0.5, 0, 0], ["O", "6i", 0.1542, 0.8458, 0.6511]], "relaxed_in": "r²SCAN", "starting_structure": "a guess, made by putting other elements into another crystal's structure, with its cell estimated from like compounds, by learned potentials and a fit to DFT's volumes"}, "values": {"electron_mass_mₑ": 2.6, "electron_masses_by_direction_mₑ": {"in the ab plane": 1.7, "along c": "over 50"}, "electron_density_of_states_mass_mₑ": 8.4, "effective_density_of_conduction_states_at_300_K_per_cm3": 6.1e+20, "conduction_bottom_at": "L", "distance_to_the_next_conduction_band_eV": 0.13, "hole_mass_mₑ": 3.0, "hole_masses_by_direction_mₑ": {"in the ab plane": 2.0, "along c": "over 50"}, "hole_density_of_states_mass_mₑ": 7.0, "effective_density_of_valence_states_at_300_K_per_cm3": 4.6e+20, "valence_top_at": "Γ", "distance_to_the_next_valence_band_eV": 0.0}, "ground_state": {"method": "r²SCAN", "program": "dft", "energy_above_hull_meV_per_atom": 0, "magnetic_order": "none"}, "notes_on_the_results": {"notes": ["Electrons, whose edge lies at L: 1.73 mₑ in the ab plane and 160 along c, with a harmonic mean of 2.59. Their density-of-states mass, with all bands and valleys, is 8.41 mₑ. At the edge's own wavevector, the next band lies 0.38 eV higher. Among the states within 0.1 eV of the edge, that vertical distance falls to about 0.13 eV.", "Holes, whose edge lies at Γ: 1.99 mₑ in the ab plane and 220 along c, with a harmonic mean of 2.97. Their density-of-states mass, with all bands and valleys, is 6.97 mₑ. Two bands meet at the edge, to within 5 meV."]}, "run_times": {"this_property": ["r²SCAN single point with band energies, 2 runs (15 atoms, 4×4×4 k-mesh): 12 s (bands at 1 k-point) and 49 s (bands at 38 k-points) on 4 vCPUs (Intel Xeon).", "r²SCAN single point with band energies, 5 runs (15 atoms, 4×4×4 k-mesh): from 12 s (bands at 81 k-points) to 38 s (bands at 320 k-points) on 16 vCPUs, summing to 2.2 min.", "BoltzTraP2, band interpolation and Boltzmann transport (15 atoms, 6 bands, 570 irreducible k-points): 15 s on 4 vCPUs (AMD EPYC).", "Together these used 40 vCPU-minutes."]}}